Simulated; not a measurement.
{"film": "amorphous In–Ge oxide (In:Ge = 5:1)", "defect": "an oxygen vacancy", "series": "Oxygen vacancies in amorphous In–Ge oxide (In:Ge = 5:1), from site to site", "method": "Plane-wave PAW DFT in our DFT code, at the one k-point (¼, ¼, ¼) and at the film's own fixed lattice. r²SCAN found the structures, with the middle of a smooth cutoff at 330 eV in the searches and then at 540 eV. HSE06, DD-PBE0 and HISS are single points at those structures, at 510 eV. DD-PBE0 has 1/ε∞ = 0.26 of exact exchange, by the film's calculated ε∞, and HISS is a double range-separated hybrid. An even number of electrons was relaxed without spin, and then tested for a lower magnetic state in r²SCAN, but in the hybrids only at saddles with a narrow gap. \"HSE06, relaxed\" is no single point, but has each structure converged again in HSE06. At each charge DFT relaxed starting structures about the site, and for a full shell that stayed there a learned potential proposed more. The lowest form at the site was taken, which needn't be the lowest in the cell. Where hops were searched, it then settled, step by step, into any lower minimum that it reaches with its electrons kept, either over less than 0.2 eV or, if that minimum is no hop away, by a way no higher than its lowest hop. Values are for the settled form unless they say otherwise. A vacancy lies at that O site of the perfect film which is left over when all O are matched to those by the least movement, so it can move while trapped electrons stay on some of the same metals. An ionised one often settles at another site, and its main level then includes that move. Annealing, which wasn't done, would let an ionised one find lower sites and the glass close up further about it, and so raise its levels. Where no other start held two electrons, some moved metals or an O by 1 to 3 Å to make room for them, and how fast such a form arises is unknown. A hop moves an O or H by over 1.5 Å to another site, or changes what an H is bonded to. It keeps any trapped electrons at every minimum and saddle on its way, and in r²SCAN has a barrier back of at least 0.15 eV. Its barrier is r²SCAN's highest saddle over the start, with no zero-point energy or correction for images. Where it has several, those within 0.1 eV of that one were tested too, and some lower ones, as where its prefactor is large. Its rate adds the waiting time over any of them that lengthens the wait by a quarter or more in some method. An untested one may still be the slowest. A rate is along that one way, and counts no time in any minimum but the start. A hop's end may fall further. A single hop may be undone, so these aren't the activation energies of diffusion. Climbing-image nudged elastic bands (NEBs) ran towards the likeliest neighbouring minima. A saddle was sought at each hump, and any that converged was relaxed down both sides, until saddles, or NEBs with no hump, joined the two ends, or a few rounds had run. The lowest hops found are given, with each sort of end in turn. Rates are from harmonic transition-state theory with quantum modes and no thermal expansion, times Skodje and Truhlar's tunnelling factor for a parabolic barrier. A prefactor is one saddle's rate divided by exp(−barrier/kT), so it includes the zero-point energy, which the barrier leaves out. Every method's rate has r²SCAN's prefactor, in which any other mode within 15 cm⁻¹ of zero counts as 15. The modes are the whole cell's, at the lower cutoff. Structures and charges are r²SCAN's. A metal counts as bonded to O and to H within 2.65 and 2.45 Å for In and 2.35 and 2.1 Å for Ge. A bond to O is broken or made if it passes that by 0.15 Å on both sides. Coordinates are in Å from the O, the vacant site, the H or the middle of two H.", "film's_making": "The film is modelled by 6 cubic and periodic cells of 155 atoms, with no surface and no hydrogen of their own. They're fully oxidised (In at +3, Ge at +4), so no cation dopes them, and they have no carriers. A learned potential cooled each from a melt, at 30 K/ps from 1,900 to 700 K, at no pressure. Its cations began mixed at random, and cells so small can't show whether they would separate. 1 more of this film's cells was dropped for beginning to crystallise. r²SCAN relaxed the cells to zero pressure, though a cube keeps a shear stress, mostly of 1 to 2 GPa, and aged them: it put a vacancy (neutral, and +2) or a proton at each O, or a hydride beside each metal atom, relaxed, undid that and relaxed again, and kept forms that were over 0.04 eV lower with no O–O or metal–metal bond. A wider search can still find lower ones. A sputtered or ALD film isn't made so, and its structure may differ.", "known_errors": "A random sample of defects was repeated, across some tens of amorphous oxides of In or Sn with various other cations. At the same structures, 55 r²SCAN barriers differed in VASP by 0.04 eV (root mean square; 5% of their mean). Against the RPA at the same structures, 227 barriers differed by 14% of their mean in r²SCAN, 8% in HSE06, 7% in DD-PBE0 and 18% in HISS (root mean squares). On average r²SCAN's were 7% lower, and HISS's 7% higher. The following tests are of the same methods in amorphous In–Ga–Zn oxides, and not in this film. At 34 sites r²SCAN's search was repeated with twice the effort and another seed. Of their 50 lowest barriers, 37 stayed within 0.05 eV. The rest moved by a median of 24%, and three several-fold, mostly as the defect began in another form. At the full cutoff and with opposite finite differences, 12 hops' r²SCAN prefactors moved by 0.08 of a decade (root mean square; 20%), but the harmonic approximation itself wasn't tested. Converged again in cells eight times as large, in r²SCAN at the lower cutoff, 61 barriers moved by 0.10 eV (root mean square; 12% of their mean), and most where the defect rearranges the film widely. Nine more had saddles whose filled level lay over r²SCAN's conduction edge or within 0.3 eV of it, and at least four of those ionised. Even with their electrons kept at the defect, the nine fell by 25% on average (17% in HSE06 at those structures), and two by over 75%. ", "lab_check": "Nothing that this method gives for defects in this film has been checked against measurements. Against six measured amorphous oxides with Sn or Mg, HSE06's gaps were on average 31% too narrow, and HISS's and DD-PBE0's 12 and 15% off (root mean squares). What follows is of the same method in oxides of In, Ga and Zn alone. We found no measured barrier or rate that is known to be this defect's, so these values are unchecked. Models of films' anneals and transistors' drift that were built on like calculations have missed their tests against measurements.", "cell": {"atoms": "In50 Ge10 O95", "side_Å": 12.67, "film's_density_g/cm³": 6.45}, "site": "cell 4, site 61 (In2Ge), an O that was chosen at random, apart from its cell's others", "charges": [{"charge": "+2", "start": {"vacant_O_site_in_the_perfect_film": {"its_metals_(and_how_many_O_each_has)": "Ge at 1.75 Å (5 O), In at 2.15 Å (6 O), In at 2.20 Å (6 O)", "Bader_charge_e": -1.3, "electron's_potential_energy_over_the_mean_at_O_eV": -0.41}}, "search": "13 relaxations at neighbouring places, 27 NEBs and 20 saddles", "hops": [{"hop": "the vacancy moves", "saddles_on_the_way": 2, "at_the_highest": "a rearrangement on the way", "film's_change": {"furthest_move": "Ge by 1.72 Å", "move_over_0.5_Å": "3 Ge, 6 O and 2 In", "bonds_broken": "10 In–O and 4 Ge–O", "bonds_made": "6 In–O and 3 Ge–O"}, "saddle": {"its_unstable_mode_moves_most": "Ge", "moving_O's_metals": "In at 2.12 Å (5 O), In at 2.13 Å (6 O), In at 2.33 Å (5 O)", "atoms_within_3.5_Å_of_the_moving_O_xyz": "O 0.00 0.00 0.00; In -0.10 -2.01 0.67; In 2.11 0.30 0.17; In -1.76 -0.27 -1.51; Ge -1.41 2.10 0.40; O -2.56 0.79 0.18; O 2.15 -0.34 -1.87; O -0.37 2.31 1.84; O -1.70 -2.34 -0.75; O -0.95 2.58 -1.21; O -1.98 -1.63 1.86; O -0.55 0.16 -3.13; O 1.66 -2.86 -0.08; O 2.21 2.48 -0.61; Ge 1.19 0.38 -3.17; O 2.42 1.24 2.06", "imaginary_wavenumber_cm⁻¹": 52}, "end": {"metals_about_the_emptied_site": "In2Ge"}, "end_over_the_start_eV": {"r²SCAN": -0.26, "HSE06": 0.0, "DD-PBE0": 0.02, "HISS": 0.23, "HSE06, relaxed": 0.02}, "barrier_eV": {"r²SCAN": 0.94, "HSE06": 1.16, "DD-PBE0": 1.18, "HISS": 1.45, "HSE06, relaxed": 1.13}, "barrier's_range_across_methods": {"eV": 0.51, "percent_of_their_mean": 44}, "zero-point_change_eV": -0.09, "other_saddles_that_slow_it": [{"over_r²SCAN's_highest_eV": {"r²SCAN": -0.01, "HSE06": -0.01, "DD-PBE0": -0.01, "HISS": -0.04}, "imaginary_wavenumber_cm⁻¹": 118, "zero-point_change_eV": -0.08, "prefactor_THz": {"100 °C": 2200.0, "250 °C": 1700.0, "400 °C": 1500.0}}], "rates": {"100 °C": {"prefactor_THz": 3400.0, "log10_of_the_rate_per_second": {"r²SCAN": 2.5, "HSE06": -0.4, "DD-PBE0": -0.7, "HISS": -4.2, "HSE06, relaxed": -0.1}, "range_in_decades": 6.7}, "250 °C": {"prefactor_THz": 2500.0, "log10_of_the_rate_per_second": {"r²SCAN": 6.0, "HSE06": 3.9, "DD-PBE0": 3.7, "HISS": 1.2, "HSE06, relaxed": 4.2}, "range_in_decades": 4.8}, "400 °C": {"prefactor_THz": 2200.0, "log10_of_the_rate_per_second": {"r²SCAN": 8.0, "HSE06": 6.3, "DD-PBE0": 6.2, "HISS": 4.3, "HSE06, relaxed": 6.5}, "range_in_decades": 3.7}}, "notes": ["Its prefactor is unusually large, as the modes are much softer at the saddle. The harmonic rate may be too high.", "Its rates count the other saddle given too, while the barrier and the prefactor beside them are those of r²SCAN's highest alone. A height over it is from single points at both saddles, as the search left them, with spin tested only at a narrow gap. Relaxed HSE06 takes HSE06's."]}, {"hop": "the vacancy moves", "saddles_on_the_way": 2, "at_the_highest": "a rearrangement on the way", "film's_change": {"furthest_move": "O by 3.57 Å", "move_over_0.5_Å": "6 O, 3 Ge and 4 In", "bonds_broken": "11 In–O and 5 Ge–O", "bonds_made": "8 In–O and 3 Ge–O"}, "saddle": {"its_unstable_mode_moves_most": "O", "moving_O's_metals": "In at 2.08 Å (6 O), In at 2.17 Å (5 O), In at 2.30 Å (5 O)", "atoms_within_3.5_Å_of_the_moving_O_xyz": "O 0.00 0.00 0.00; In 2.00 -0.02 -0.56; In -0.28 2.15 -0.11; In -2.25 -0.32 0.34; Ge -0.60 -1.13 -2.12; O -1.97 -0.12 -1.76; O -0.58 -2.47 -0.94; O -1.92 1.59 1.07; O 1.61 1.90 -1.27; O 0.99 -0.58 -2.59; O 2.85 -1.02 1.10; O -1.13 2.49 -2.00", "imaginary_wavenumber_cm⁻¹": 94}, "end": {"metals_about_the_emptied_site": "In3Ge"}, "end_over_the_start_eV": {"r²SCAN": 0.14, "HSE06": 0.19, "DD-PBE0": 0.19, "HISS": 0.23, "HSE06, relaxed": 0.2}, "barrier_eV": {"r²SCAN": 1.17, "HSE06": 1.24, "DD-PBE0": 1.25, "HISS": 1.44, "HSE06, relaxed": 1.2}, "barrier's_range_across_methods": {"eV": 0.27, "percent_of_their_mean": 22}, "zero-point_change_eV": -0.04, "rates": {"100 °C": {"prefactor_THz": 76.0, "log10_of_the_rate_per_second": {"r²SCAN": -1.9, "HSE06": -2.8, "DD-PBE0": -3.1, "HISS": -5.6, "HSE06, relaxed": -2.3}, "range_in_decades": 3.7}, "250 °C": {"prefactor_THz": 67.0, "log10_of_the_rate_per_second": {"r²SCAN": 2.6, "HSE06": 1.9, "DD-PBE0": 1.7, "HISS": 0.0, "HSE06, relaxed": 2.3}, "range_in_decades": 2.6}, "400 °C": {"prefactor_THz": 64.0, "log10_of_the_rate_per_second": {"r²SCAN": 5.1, "HSE06": 4.5, "DD-PBE0": 4.4, "HISS": 3.0, "HSE06, relaxed": 4.9}, "range_in_decades": 2.0}}}, {"hop": "the vacancy moves", "saddles_on_the_way": 1, "film's_change": {"furthest_move": "Ge by 1.76 Å", "move_over_0.5_Å": "2 Ge, 9 O and 1 In", "bonds_broken": "7 In–O and 2 Ge–O", "bonds_made": "4 In–O and 2 Ge–O"}, "saddle": {"its_unstable_mode_moves_most": "Ge", "moving_O's_metals": "Ge at 1.76 Å (4 O), In at 2.08 Å (5 O)", "atoms_within_3.5_Å_of_the_moving_O_xyz": "O 0.00 0.00 0.00; Ge 1.25 -1.04 -0.67; In -2.06 -0.31 0.01; O 2.50 -0.48 0.57; O 0.39 -2.58 -0.86; O 1.04 2.36 1.11; In -0.76 1.69 2.11; Ge 2.13 1.03 1.57; O -1.88 -0.02 2.24; O 1.83 -0.66 -2.26; O 0.09 1.75 -2.51; O 1.17 0.43 2.90; O -2.72 1.15 -1.31; O -2.24 -2.32 0.32; O -1.69 2.80 0.65; In -0.46 -3.33 0.96", "imaginary_wavenumber_cm⁻¹": 31}, "end": {"metals_about_the_emptied_site": "In2Ge"}, "end_over_the_start_eV": {"r²SCAN": -0.2, "HSE06": -0.19, "DD-PBE0": -0.19, "HISS": -0.16, "HSE06, relaxed": -0.19}, "barrier_eV": {"r²SCAN": 1.27, "HSE06": 1.34, "DD-PBE0": 1.35, "HISS": 1.51}, "barrier's_range_across_methods": {"eV": 0.25, "percent_of_their_mean": 18}, "zero-point_change_eV": -0.05, "rates": {"100 °C": {"prefactor_THz": 240.0, "log10_of_the_rate_per_second": {"r²SCAN": -2.7, "HSE06": -3.7, "DD-PBE0": -3.9, "HISS": -6.0}, "range_in_decades": 3.3}, "250 °C": {"prefactor_THz": 220.0, "log10_of_the_rate_per_second": {"r²SCAN": 2.2, "HSE06": 1.4, "DD-PBE0": 1.3, "HISS": -0.2}, "range_in_decades": 2.4}, "400 °C": {"prefactor_THz": 210.0, "log10_of_the_rate_per_second": {"r²SCAN": 4.8, "HSE06": 4.3, "DD-PBE0": 4.2, "HISS": 3.0}, "range_in_decades": 1.8}}, "notes": ["At the saddle, a run in relaxed HSE06 failed."]}]}, {"charge": "0", "start": {"vacant_O_site_in_the_perfect_film,_which_isn't_the_chosen_one": {"its_metals_(and_how_many_O_each_has)": "Ge at 1.78 Å (5 O), In at 2.11 Å (6 O), In at 2.12 Å (6 O)", "Bader_charge_e": -1.28, "electron's_potential_energy_over_the_mean_at_O_eV": -0.15}, "trapped_electrons": {"of_the_highest_filled_level": "Ge with 3 O has 23% (and gains 0.98 e), In with 5 O has 8% (and gains 0.23 e)", "closest_of_those_metals": "Ge–In at 2.77 Å, against 3.57 in the perfect film"}}, "search": "22 relaxations at neighbouring places, 18 NEBs and 22 saddles", "ionising": "It can give electrons to the conduction band. In r²SCAN the lowest such way found has its top 0.53 eV over the start. That is only an upper bound, and has no rate, since the band lies well over its true edge at this k-point. That way is lower than any hop that was found at this charge, so in r²SCAN it would probably ionise first.", "hops": [{"hop": "the vacancy moves", "saddles_on_the_way": 2, "film's_change": {"furthest_move": "O by 2.97 Å", "move_over_0.5_Å": "2 O, 1 Ge and 1 In", "bonds_broken": "6 In–O", "bonds_made": "4 In–O and 2 Ge–O"}, "saddle": {"its_unstable_mode_moves_most": "O", "moving_O's_metals": "In at 2.03 Å (5 O), In at 2.06 Å (5 O), Ge at 2.21 Å (4 O)", "atoms_within_3.5_Å_of_the_moving_O_xyz": "O 0.00 0.00 0.00; In 1.61 0.73 -1.00; In -0.51 0.50 1.93; Ge -2.03 -0.68 -0.53; O -1.05 -2.35 -0.49; O -0.17 2.56 1.07; O -1.66 -0.56 -2.31; O -0.36 -1.57 2.57; O 0.96 -0.64 -2.84; In -1.16 2.75 -0.84; O 0.51 2.19 -2.14; In 0.32 -2.94 1.01; O 2.59 2.05 0.60; O 1.19 0.81 3.09", "imaginary_wavenumber_cm⁻¹": 169}, "end": {"trapped_electrons": {"of_the_highest_filled_level": "In with 3 O has 34% (and gains 0.89 e), In with 5 O has 4% (and gains 0.10 e)", "closest_of_those_metals": "In–In at 3.24 Å, against 3.49 in the perfect film"}, "metals_about_the_emptied_site": "In4"}, "end_over_the_start_eV": {"r²SCAN": -0.14, "HSE06": -0.3, "DD-PBE0": -0.29, "HISS": -0.31, "HSE06, relaxed": -0.28}, "barrier_eV": {"r²SCAN": 1.45, "HSE06": 1.56, "DD-PBE0": 1.62, "HISS": 1.89, "HSE06, relaxed": 1.47}, "barrier's_range_across_methods": {"eV": 0.44, "percent_of_their_mean": 27}, "zero-point_change_eV": -0.04, "rates": {"100 °C": {"prefactor_THz": 430.0, "log10_of_the_rate_per_second": {"DD-PBE0": -7.3, "HSE06, relaxed": -5.3}, "range_in_decades": 2.0}, "250 °C": {"prefactor_THz": 390.0, "log10_of_the_rate_per_second": {"DD-PBE0": -1.1, "HSE06, relaxed": 0.4}, "range_in_decades": 1.5}, "400 °C": {"prefactor_THz": 380.0, "log10_of_the_rate_per_second": {"DD-PBE0": 2.4, "HSE06, relaxed": 3.5}, "range_in_decades": 1.1}}, "notes": ["At the saddle, in r²SCAN, HSE06 and HISS, the highest filled level lies over the conduction edge or within 0.3 eV of it, so in a larger cell the band may take its electrons.", "At the end, in r²SCAN, the highest filled level lies over the conduction edge or within 0.3 eV of it, so in a larger cell the band may take its electrons."]}], "notes": ["The search went on past any minimum in which its electrons stayed on the same two metals, or in the same lone pair of a Sn, Sb or Ge, and counted that as its own site."]}], "note_on_the_runs": "A run of rough relaxations has up to four, with the time of all and the steps of the longest.", "run_times": ["rough r²SCAN relaxations of a search, in our DFT code, 12 runs (154 atoms): 125 to 1,396 s each on 4 vCPUs (AMD EPYC, Intel Xeon).", "rough r²SCAN bands, with their saddles and descents, in our DFT code, 45 runs (154 atoms): 161 to 7,150 s each on 4 vCPUs (AMD EPYC, Intel Xeon).", "r²SCAN saddle search and single point, in our DFT code, 5 runs (154 atoms): 260 to 893 s each on 8 vCPUs (AMD EPYC, Intel Xeon).", "single points in HSE06, DD-PBE0, HISS, with the search for lower states, in our DFT code, 8 runs (154 atoms): 35 to 128 s each on one H100.", "HSE06 saddle search and single point, in our DFT code, 3 runs (154 atoms): 37 to 84 s each on one H100.", "r²SCAN relaxation and single point, in our DFT code, 4 runs (154 atoms): 172 to 461 s each on 8 vCPUs (AMD EPYC, Intel Xeon).", "HSE06 relaxation and single point, in our DFT code, 4 runs (154 atoms): 20 to 26 s each on one H100.", "the whole cell's rough r²SCAN force constants, by finite differences, in our DFT code, 7 runs (154 atoms): 145 to 230 s each on one H100.", "single points in r²SCAN, HSE06, DD-PBE0, HISS, with the search for lower states, in our DFT code, 3 runs (154 atoms): 36 to 40 s each on one H100."]}